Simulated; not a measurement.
{"title": "A molecule breaks one of a surface atom's bonds (the etchant: HCl; the proton's relay: H₂O; the surface: β-Si₃N₄(0001) with 6.0 NH₂ and 6.0 NH per nm²; the site: 1; the bond: to *NH (a back bond); the atom's end groups: Cl; the atom's bonds to the solid: 3)", "sort": "a molecule breaks one of a surface atom's bonds", "series": [{"series": "A molecule breaks one of a surface atom's bonds (the proton's relay: H₂O; the surface: β-Si₃N₄(0001) with 6.0 NH₂ and 6.0 NH per nm²; the site: 1; the bond: to *NH (a back bond); the atom's end groups: Cl; the atom's bonds to the solid: 3)", "what_changes": "the etchant", "here": "HCl"}, {"series": "A molecule breaks one of a surface atom's bonds (the etchant: HCl; the surface: β-Si₃N₄(0001) with 6.0 NH₂ and 6.0 NH per nm²; the site: 1; the bond: to *NH (a back bond); the atom's end groups: Cl; the atom's bonds to the solid: 3)", "what_changes": "the proton's relay", "here": "H₂O"}, {"series": "A molecule breaks one of a surface atom's bonds (the etchant: HCl; the proton's relay: H₂O; the surface: β-Si₃N₄(0001) with 6.0 NH₂ and 6.0 NH per nm²; the site: 1; the atom's end groups: Cl; the atom's bonds to the solid: 3; the kind of bond: one to the solid)", "what_changes": "the bond", "here": "to *NH (a back bond)"}, {"series": "A molecule breaks one of a surface atom's bonds (the etchant: HCl; the proton's relay: H₂O; the surface: β-Si₃N₄(0001) with 6.0 NH₂ and 6.0 NH per nm²; the site: 1; the bond: to *NH (a back bond); the atom's bonds to the solid: 3)", "what_changes": "the atom's end groups", "here": "Cl"}, {"series": "A molecule breaks one of a surface atom's bonds (the etchant: HCl; the proton's relay: H₂O; the atom's end groups: Cl; the atom's bonds to the solid: 3; the kind of bond: one to the solid)", "what_changes": "the surface and its site, and where an atom has unlike bonds the one that breaks", "here": "β-Si₃N₄(0001) with 6.0 NH₂ and 6.0 NH per nm²; site 1; (*N)₂(*NH)SiCl; bond to *NH (a back bond)"}, {"series": "A molecule breaks one of a surface atom's bonds (the etchant: HCl; the proton's relay: H₂O; the surface: β-Si₃N₄(0001) with 6.0 NH₂ and 6.0 NH per nm²; the site: 1; the atom's end groups at first: Cl; the kind of bond: one to the solid; the earlier steps' gas: HCl)", "what_changes": "the number of earlier steps on that atom, and where an atom has unlike bonds the one that breaks", "here": "0, (*N)₂(*NH)SiCl, bond to *NH (a back bond)"}, {"series": "A molecule breaks one of a surface atom's bonds (the etchant: HX; the proton's relay: H₂O; the surface: β-Si₃N₄(0001) with 6.0 NH₂ and 6.0 NH per nm²; the site: 1; the bond: to *NH (a back bond); the atom's end groups: X; the atom's bonds to the solid: 3)", "what_changes": "the halogen X", "here": "Cl"}], "method": "The structures were to be converged with r²SCAN+rVV10 on a slab, in VASP 6.6.1, after any search for them with a learned potential.", "no_result": "It reacted in another way first. Nor did the potential find a product that holds together.", "run_times": ["r²SCAN+rVV10 relaxation in VASP, with the learned potential PET-MAD choosing the steps (157 atoms): 665 s on 16 vCPUs (AMD EPYC).", "r²SCAN+rVV10 single point in VASP, after a rough start in RPBE, 6 runs (157 to 162 atoms): 303 to 395 s each on 32 vCPUs (AMD EPYC, Intel Xeon).", "search for the lowest product with the learned potential PET-MAD and D3(BJ), 2 runs (159 to 162 atoms): 350 to 628 s each on 16 vCPUs (AMD EPYC, Intel Xeon).", "search for the step's paths with the learned potential PET-MAD and D3(BJ) (162 atoms): 16,774 s on 16 vCPUs (AMD EPYC).", "starts for a second search with the learned potential PET-MAD and D3(BJ) (162 atoms): 511 s on 8 vCPUs (AMD EPYC).", "searches for saddles and their ends with a learned potential, and not DFT (162 atoms): 130 s on one shared H100.", "single points on a second search's paths with the learned potential PET-MAD and D3(BJ) (162 atoms): 327 s on 4 vCPUs (AMD EPYC).", "r²SCAN+rVV10 relaxation in VASP, with the learned potential PET-MAD choosing the steps, 5 runs (157 to 162 atoms): 399 to 1,033 s each on 32 vCPUs (AMD EPYC, Intel Xeon).", "r²SCAN+rVV10 relaxation of a molecule in VASP, with the learned potential PET-MAD choosing the steps, 2 runs (2 to 3 atoms): 57 to 79 s each on 8 vCPUs (AMD EPYC).", "r²SCAN+rVV10 single point of a molecule in VASP, after a rough start in RPBE, 2 runs (2 to 3 atoms): 91 s each on 8 vCPUs (AMD EPYC).", "r²SCAN+rVV10 search for saddles and their ends in VASP, with the learned potential PET-MAD choosing the steps (162 atoms): 41,127 s on 32 vCPUs (Intel Xeon)."]}